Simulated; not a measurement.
{"material": "R-3m TlBiTe₂(01-12) on Fdd2 Sr₃P₄(100)", "family": "junctions of semiconductors and insulators", "design": {"substrate": "Sr3P4", "film": "TlBiTe2", "fit": 1}, "method": "One abrupt interface between two stoichiometric slabs in vacuum, at 0 K, with the film strained to the substrate. Indices are on the axes of each space group's standard setting. Each crystal was relaxed beforehand in r²SCAN+rVV10 in VASP. The learned potential PET-MAD ranked its faces and endings, and with D3 chose the arrangement, and but for magnetic metals and some other magnets set the film's thinning and inner displacements and each slab's far face, which DFT holds as they are. r²SCAN+rVV10 in our DFT code (PAW, 480 eV, dipole correction) relaxed up to 6 Å on each side of the interface, and the same atoms of each slab alone, for up to three pairs of endings. The values are those of the pair with the highest work of separation less the cost of its two cuts, which is the potential's less what the bare slabs gain in DFT. That pair's bare substrate is then looked up in a table, made once beforehand, of the slabs that this library's calculations relaxed for the same cut of that face. The lowest in the same cell and on the same k-mesh is taken, unless one on another mesh, or in a smaller cell that tiles this one, is clearly lower. Any with more paired anions is passed over. The table's slab is run as it stands, in this cell and on this k-mesh, and here it's 0.40 J/m² lower than the search's own. So the work of separation, the substrate's bare levels and the dipole are that slab's. The bare film is the search's own, and may not be its lowest. The field that carries the joined cell's band edges to the interface is still fitted with the search's own slab. Band edges are those of the unstrained bulk crystals in HSE06, plus any spin–orbit shift, lined up by the atoms' potentials in each slab's middle, and followed to the interface along any field there. The spin–orbit shifts of TlBiTe₂ are HSE06's own, on that build. They're how far the whole zone's edges move, against the mean potential, when the coupling is turned on. The spin–orbit shifts of Sr₃P₄ are from r²SCAN in VASP.", "check_against_measurements": {"summary": "The valence offsets were compared with published measurements on 103 pairs, whatever face was measured, and the conduction offsets on 40, many of them derived from measured gaps. They were 0.91 and 0.93 eV off (root mean square). Half of the valence offsets were within 0.38 eV, but 19 missed by over 1 eV, and the worst by 3.9 eV. Sorted afterwards, those with a face that is said to be made neutral by a partly filled plane, or with a warning of a field, did no better than predicting no change, and those with a gap of over 6 eV were about 1.2 eV off. The work and the dipole are unchecked. About a fifth of the library was added after this comparison: most of its magnets, ordered alloys and semimetals, every crystal of over 24 atoms, and those with Pr, Nd or a noble gas.", "properties": {"valence offset": {"bar": "missed, with a mean error in a change of 0.92 eV, against a bar of 0.35 and 1.76 for predicting no change", "least_change_taken_as_resolved": "0.95 eV"}, "conduction offset": {"bar": "missed, with a mean error in a change of 0.70 eV, against a bar of 0.35 and 1.42 for predicting no change", "least_change_taken_as_resolved": "0.95 eV"}}}, "known_limit": "Our DFT code often warns that a k-mesh, which is shifted off Γ, lacks the crystal's symmetry. For 107 bulk crystals with that warning, the HSE06 gaps were within 0.1 eV of VASP's. Its effect on the slabs is untested.", "warnings": ["Nothing tests how far the two crystals would react in time, or whether this interface could be grown. Other faces, endings or oxygen contents can give very different values."], "caution": "Some of these results are doubtful; see the notes after them.", "substrate": {"formula": "Sr3P4", "space_group": "Fdd2", "lattice_lengths_A": [14.271, 17.356, 5.837], "face": "(100)", "cells_in_the_ending": 1, "outer_planes_before_relaxing": "P, P at 1.1 Å, Sr₃ at 2.3 Å (the cut goes through a plane of P₂, and leaves it partly filled, with P)", "on_the_relaxed_bare_face": "each element's outermost atom lies at a depth of 0.0 Å for P and 0.8 Å for Sr", "hse06_gap_eV": 1.5, "r2scan_rvv10_gap_without_spin_orbit_coupling_eV": 1.08, "spin_orbit_coupling_included": true, "bare_ionisation_energy_eV": 4.83, "bare_electron_affinity_eV": 3.33}, "film": {"formula": "TlBiTe2", "space_group": "R-3m", "lattice_lengths_A": [4.532, 4.532, 23.408], "face": "(01-12)", "cells_in_the_ending": 1, "outer_planes_before_relaxing": "Te, TlBi at 1.8 Å (the cut goes through a plane of Te₂, and leaves it partly filled, with Te)", "on_the_relaxed_bare_face": "each element's outermost atom lies at a depth of 0.0 Å for Te, 1.7 Å for Tl and 1.8 Å for Bi", "note": "The lattice lengths are the unstrained crystal's, and the bare levels the strained film's.", "hse06_gap_eV": null, "r2scan_rvv10_gap_without_spin_orbit_coupling_eV": 0.53, "spin_orbit_coupling_included": true, "bare_ionisation_energy_eV": null, "bare_electron_affinity_eV": null}, "fit": "4 cells of TlBiTe₂(01-12) on 3 of Sr₃P₄(100), with [2-1-10] along [011], in 152.0 Å² and 243 atoms; the film is strained by +4.0% and −2.1% in the plane and −1.0% along its normal", "values": {"valence_offset_eV": null, "conduction_offset_eV": null, "work_of_separation_J_per_m2": 0.97, "shortest_distance_across_A": 2.63, "interface_dipole_eV": 0.52, "alignment": null}, "standard_errors": {}, "definitions": {"valence_offset_eV": "The film's valence edge less the substrate's.", "conduction_offset_eV": "The film's conduction edge less the substrate's.", "work_of_separation_J_per_m2": "The energy to part the interface into two relaxed slabs, with the film still strained.", "shortest_distance_across_A": "The shortest distance between an atom of the substrate and one of the film.", "interface_dipole_eV": "How far joining raises the film's levels against the substrate's, from where a common vacuum level puts them."}, "search": ["the learned potential PET-MAD, with D3's dispersion, relaxed 32 placings, and has a work of separation of 1.40 J/m² for this one, against its own bare slabs", "Sr₃P₄ ends, before relaxing and in one cell of its face, in P, P at 1.1 Å, Sr₃ at 2.3 Å (the cut goes through a plane of P₂, and leaves it partly filled, with P)", "TlBiTe₂ ends, before relaxing and in one cell of its face, in Te, TlBi at 1.8 Å (the cut goes through a plane of Te₂, and leaves it partly filled, with Te)"], "other_endings": [], "bonding": "shortest distance across 2.63 Å (Bi–P, the film's atom first); contacts within 1.17 times their covalent radii and 0.7 Å of both atoms' shortest: Bi–P 2.6 per nm² at 2.63–2.97 Å, Te–Sr 10.5 per nm² at 3.23–3.78 Å, Tl–Sr 0.7 per nm² at 3.88 Å", "structure": {"cell_A": [[-2.919, 8.678, 0.0], [-14.593, -8.678, 0.0], [0.0, 0.0, 61.44]], "symbols": "P P Sr Sr Sr P P P P Sr Sr Sr P P P P Sr Sr Sr P P P P Sr Sr Sr P P P P Sr Sr Sr P P P P Sr Sr Sr P P P P Sr Sr Sr P P P P Sr Sr Sr P P P P Sr Sr Sr P P P P Sr Sr Sr P P P P Sr Sr Sr P P P P Sr Sr Sr P P P P Sr Sr Sr P P P P Sr Sr Sr P P P P Sr Sr Sr P P P P Sr Sr Sr P P P P Sr Sr Sr P P P P Sr Sr Sr P P P P Sr Sr Sr P P P P Sr Sr Sr P P P P Sr Sr Sr P P Te Tl Bi Te Te Tl Bi Te Te Tl Bi Te Te Tl Bi Te Te Tl Bi Te Te Tl Bi Te Te Tl Bi Te Te Tl Bi Te Te Tl Bi Te Te Tl Bi Te Te Tl Bi Te Te Tl Bi Te Te Tl Bi Te Te Tl Bi Te Te Tl Bi Te Te Tl Bi Te Te Tl Bi Te Te Tl Bi Te Te Tl Bi Te Te Tl Bi Te Te Tl Bi Te Te Tl Bi Te Te Tl Bi Te Te Tl Bi Te", "substrate_atoms": 147, "positions_from_the_learned_potential_A": [[-6.15, -1.56, 6.92], [-0.49, 0.24, 8.07], [-6.22, 2.86, 9.14], [-9.24, -0.56, 8.2], [-6.14, -2.67, 9.55], [-5.65, 0.19, 10.31], [-6.04, 5.67, 10.29], [-9.79, 1.6, 10.73], [-7.37, 4.36, 11.49], [-7.29, 1.4, 12.55], [-4.42, 4.29, 12.6], [-4.31, -1.32, 12.61], [-7.31, 4.32, 13.73], [-4.43, 7.34, 13.89], [-5.89, 3.0, 14.84], [-2.93, -0.02, 14.99], [-8.75, 2.92, 16.11], [-5.86, 0.0, 16.14], [-5.83, 5.76, 16.18], [-8.76, 0.02, 17.3], [-5.89, -3.0, 17.45], [-7.35, 1.34, 18.4], [-4.39, 4.36, 18.56], [-10.21, 1.42, 19.68], [-7.32, 4.34, 19.71], [-4.37, 7.26, 19.74], [-4.39, 4.32, 20.86], [-4.43, -1.34, 21.02], [-8.81, 3.0, 21.97], [-2.93, 8.66, 22.13], [-5.83, 2.92, 23.25], [-8.78, 0.0, 23.28], [-5.83, -2.92, 23.31], [-5.85, 0.02, 24.43], [-5.89, 5.68, 24.59], [-10.27, 1.34, 25.54], [-7.31, 4.36, 25.7], [-7.29, 1.43, 26.77], [-4.38, 4.38, 26.83], [-4.37, -1.41, 26.92], [-7.28, 4.35, 27.94], [-4.37, 7.26, 28.21], [-5.88, 3.03, 29.01], [-2.89, -0.08, 29.28], [-8.67, 2.95, 30.29], [-5.82, 0.12, 30.45], [-5.77, 5.69, 30.66], [-8.63, -0.19, 31.4], [-9.52, 1.35, 32.57], [-3.23, 7.12, 6.92], [-12.16, 0.24, 8.07], [-14.97, -5.82, 9.14], [-3.4, -0.56, 8.2], [-3.22, 6.0, 9.55], [-14.41, -8.49, 10.31], [-14.8, -3.01, 10.29], [-3.96, 1.6, 10.73], [-1.54, 4.36, 11.49], [-1.46, 1.4, 12.55], [-13.18, -4.39, 12.6], [-15.99, -1.32, 12.61], [-1.47, 4.32, 13.73], [-13.19, -1.34, 13.89], [-14.65, -5.68, 14.84], [-14.6, -0.02, 14.99], [-2.91, 2.92, 16.11], [-0.02, 0.0, 16.14], [-14.58, -2.92, 16.18], [-2.93, 0.02, 17.3], [-2.97, 5.68, 17.45], [-1.51, 1.34, 18.4], [-13.14, -4.32, 18.56], [-4.37, 1.42, 19.68], [-1.48, 4.34, 19.71], [-13.13, -1.42, 19.74], [-13.14, -4.36, 20.86], [-16.11, -1.34, 21.02], [-2.97, 3.0, 21.97], [-11.68, -0.02, 22.13], [-14.58, -5.76, 23.25], [-2.94, -0.0, 23.28], [-2.91, 5.76, 23.31], [-0.01, 0.02, 24.43], [-14.65, -3.0, 24.59], [-4.43, 1.34, 25.54], [-1.47, 4.36, 25.7], [-1.46, 1.37, 26.82], [-13.14, -4.35, 26.83], [-16.02, -1.42, 26.89], [-1.47, 4.29, 27.99], [-13.09, -1.4, 28.18], [-14.64, -5.72, 29.09], [-14.55, -0.06, 29.2], [-2.99, 2.88, 30.35], [-0.01, 0.01, 30.44], [-14.57, -2.95, 30.41], [-2.98, -0.01, 31.53], [-1.57, 1.38, 32.61], [-11.99, -1.56, 6.92], [-6.33, 0.24, 8.07], [-12.05, 2.86, 9.14], [-15.08, -0.56, 8.2], [-11.97, -2.67, 9.55], [-11.49, 0.19, 10.31], [-8.96, -3.01, 10.29], [-12.71, -7.07, 10.73], [-10.29, -4.32, 11.49], [-13.13, 1.4, 12.55], [-10.26, 4.29, 12.6], [-10.15, -1.32, 12.61], [-10.22, -4.36, 13.73], [-7.35, -1.34, 13.89], [-11.73, 3.0, 14.84], [-8.76, -0.02, 14.99], [-11.67, -5.76, 16.11], [-11.7, -0.0, 16.14], [-8.75, -2.92, 16.18], [-14.6, 0.02, 17.3], [-11.73, -3.0, 17.45], [-13.19, 1.34, 18.4], [-7.31, -4.32, 18.56], [-13.13, -7.26, 19.68], [-10.24, -4.34, 19.71], [-7.29, -1.42, 19.74], [-10.22, 4.32, 20.86], [-10.27, -1.34, 21.02], [-11.73, -5.68, 21.97], [-5.85, -0.02, 22.13], [-11.67, 2.92, 23.25], [-14.61, -0.0, 23.28], [-11.67, -2.92, 23.31], [-11.68, 0.02, 24.43], [-8.81, -3.0, 24.59], [-13.19, -7.34, 25.54], [-10.22, -4.32, 25.7], [-13.1, 1.38, 26.81], [-7.31, -4.3, 26.85], [-10.25, -1.43, 26.87], [-10.22, -4.39, 27.97], [-7.4, -1.31, 28.2], [-11.71, 2.96, 29.07], [-8.87, 0.05, 29.12], [-11.68, -5.83, 30.25], [-11.68, 0.03, 30.6], [-8.82, -2.96, 30.42], [-14.72, -0.1, 31.46], [-13.67, 1.36, 32.66], [-14.33, 0.08, 54.52], [-9.06, 1.41, 52.94], [-12.71, -1.77, 52.75], [-12.01, 0.82, 50.87], [-6.94, -0.3, 50.94], [-9.7, -0.89, 49.09], [-14.45, 0.19, 49.09], [-11.05, -5.94, 47.31], [-8.85, 1.66, 47.19], [-11.65, 0.95, 45.41], [-6.91, -0.14, 45.41], [-14.46, 0.24, 43.63], [-9.34, -0.83, 43.5], [-12.14, -1.55, 41.72], [-8.86, 1.7, 41.72], [-8.38, 4.25, 39.94], [-11.28, 1.01, 39.82], [-14.14, 0.34, 38.13], [-9.26, -0.7, 38.1], [-8.85, 1.8, 36.4], [-11.73, -1.46, 36.04], [-7.02, 0.17, 34.15], [-11.54, 1.06, 34.25], [-5.89, -2.89, 31.77], [-4.85, -2.09, 54.52], [-17.08, -0.76, 52.94], [-6.14, 4.74, 52.75], [-2.53, -1.35, 50.87], [-14.97, -2.47, 50.94], [-3.14, 5.61, 49.09], [-4.96, -1.98, 49.09], [-4.49, 0.56, 47.31], [-16.87, -0.5, 47.19], [-2.16, -1.22, 45.41], [-14.94, -2.31, 45.41], [-4.97, -1.93, 43.63], [-2.77, 5.67, 43.5], [-5.57, 4.96, 41.72], [-16.88, -0.47, 41.72], [-13.49, -6.6, 39.94], [-4.72, 7.52, 39.82], [-4.48, -1.9, 37.99], [-2.79, 5.68, 37.97], [-16.88, -0.27, 36.15], [-5.13, 5.1, 36.11], [-14.68, -1.92, 34.16], [-1.7, -0.81, 34.3], [-5.68, 2.75, 32.54], [-12.87, -4.26, 54.52], [-7.6, -2.93, 52.94], [-11.25, -6.11, 52.75], [-10.55, -3.52, 50.87], [-8.4, 4.04, 50.94], [-11.16, 3.44, 49.09], [-12.99, -4.15, 49.09], [-12.51, -1.6, 47.31], [-7.39, -2.67, 47.19], [-10.19, -3.39, 45.41], [-8.37, 4.2, 45.41], [-13.0, -4.1, 43.63], [-10.8, 3.51, 43.5], [-10.68, -5.89, 41.72], [-7.4, -2.64, 41.72], [-6.92, -0.09, 39.94], [-9.82, -3.33, 39.82], [-12.73, -3.95, 38.12], [-10.77, 3.6, 38.1], [-7.4, -2.52, 36.33], [-10.56, -5.58, 36.21], [-7.95, 4.32, 34.45], [-9.85, -3.23, 34.64], [-11.76, -3.1, 32.01], [-6.3, 2.25, 54.52], [-15.62, -5.1, 52.94], [-4.68, 0.4, 52.75], [-3.98, 2.99, 50.87], [-13.51, -6.81, 50.94], [-1.68, 1.28, 49.09], [-6.42, 2.36, 49.09], [-5.95, 4.9, 47.31], [-15.42, -4.84, 47.19], [-3.62, 3.12, 45.41], [-13.48, -6.65, 45.41], [-6.43, 2.41, 43.63], [-1.31, 1.34, 43.5], [-4.11, 0.62, 41.72], [-15.42, -4.81, 41.72], [-14.95, -2.26, 39.94], [-3.26, 3.18, 39.82], [-6.07, 2.52, 37.97], [-1.33, 1.44, 38.04], [-15.41, -4.65, 36.25], [-3.71, 0.7, 35.98], [-13.15, -6.28, 34.11], [-3.24, 3.2, 34.22], [-2.76, 5.69, 32.15]], "relaxed_positions_A": [[-6.15, -1.56, 6.92], [-0.49, 0.24, 8.07], [-6.22, 2.86, 9.14], [-9.24, -0.56, 8.2], [-6.14, -2.67, 9.55], [-5.65, 0.19, 10.31], [-6.04, 5.67, 10.29], [-9.79, 1.6, 10.73], [-7.37, 4.36, 11.49], [-7.29, 1.4, 12.55], [-4.42, 4.29, 12.6], [-4.31, -1.32, 12.61], [-7.31, 4.32, 13.73], [-4.43, 7.34, 13.89], [-5.89, 3.0, 14.84], [-2.93, -0.02, 14.99], [-8.75, 2.92, 16.11], [-5.86, 0.0, 16.14], [-5.83, 5.76, 16.18], [-8.76, 0.02, 17.3], [-5.89, -3.0, 17.45], [-7.35, 1.34, 18.4], [-4.39, 4.36, 18.56], [-10.21, 1.42, 19.68], [-7.32, 4.34, 19.71], [-4.37, 7.26, 19.74], [-4.39, 4.32, 20.86], [-4.43, -1.34, 21.02], [-8.81, 3.0, 21.97], [-2.93, 8.66, 22.13], [-5.83, 2.92, 23.25], [-8.78, 0.0, 23.28], [-5.83, -2.92, 23.31], [-5.85, 0.02, 24.43], [-5.89, 5.68, 24.59], [-10.27, 1.34, 25.54], [-7.31, 4.36, 25.7], [-7.29, 1.43, 26.8], [-4.4, 4.37, 26.83], [-4.36, -1.42, 26.92], [-7.3, 4.34, 27.96], [-4.37, 7.28, 28.21], [-5.89, 3.03, 29.04], [-2.89, -0.09, 29.31], [-8.7, 2.91, 30.33], [-5.84, 0.09, 30.44], [-5.78, 5.68, 30.63], [-8.62, -0.21, 31.48], [-9.49, 1.35, 32.65], [-3.23, 7.12, 6.92], [-12.16, 0.24, 8.07], [-14.97, -5.82, 9.14], [-3.4, -0.56, 8.2], [-3.22, 6.0, 9.55], [-14.41, -8.49, 10.31], [-14.8, -3.01, 10.29], [-3.96, 1.6, 10.73], [-1.54, 4.36, 11.49], [-1.46, 1.4, 12.55], [-13.18, -4.39, 12.6], [-15.99, -1.32, 12.61], [-1.47, 4.32, 13.73], [-13.19, -1.34, 13.89], [-14.65, -5.68, 14.84], [-14.6, -0.02, 14.99], [-2.91, 2.92, 16.11], [-0.02, 0.0, 16.14], [-14.58, -2.92, 16.18], [-2.93, 0.02, 17.3], [-2.97, 5.68, 17.45], [-1.51, 1.34, 18.4], [-13.14, -4.32, 18.56], [-4.37, 1.42, 19.68], [-1.48, 4.34, 19.71], [-13.13, -1.42, 19.74], [-13.14, -4.36, 20.86], [-16.11, -1.34, 21.02], [-2.97, 3.0, 21.97], [-11.68, -0.02, 22.13], [-14.58, -5.76, 23.25], [-2.94, 0.0, 23.28], [-2.91, 5.76, 23.31], [-0.01, 0.02, 24.43], [-14.65, -3.0, 24.59], [-4.43, 1.34, 25.54], [-1.47, 4.36, 25.7], [-1.45, 1.38, 26.84], [-13.15, -4.35, 26.84], [-16.01, -1.42, 26.9], [-1.47, 4.3, 28.01], [-13.1, -1.39, 28.19], [-14.65, -5.71, 29.13], [-14.56, -0.06, 29.23], [-2.99, 2.89, 30.38], [-0.02, 0.01, 30.46], [-14.57, -2.94, 30.41], [-2.98, 0.01, 31.57], [-1.56, 1.39, 32.65], [-11.99, -1.56, 6.92], [-6.33, 0.24, 8.07], [-12.05, 2.86, 9.14], [-15.08, -0.56, 8.2], [-11.97, -2.67, 9.55], [-11.49, 0.19, 10.31], [-8.96, -3.01, 10.29], [-12.71, -7.07, 10.73], [-10.29, -4.32, 11.49], [-13.13, 1.4, 12.55], [-10.26, 4.29, 12.6], [-10.15, -1.32, 12.61], [-10.22, -4.36, 13.73], [-7.35, -1.34, 13.89], [-11.73, 3.0, 14.84], [-8.76, -0.02, 14.99], [-11.67, -5.76, 16.11], [-11.7, 0.0, 16.14], [-8.75, -2.92, 16.18], [-14.6, 0.02, 17.3], [-11.73, -3.0, 17.45], [-13.19, 1.34, 18.4], [-7.31, -4.32, 18.56], [-13.13, -7.26, 19.68], [-10.24, -4.34, 19.71], [-7.29, -1.42, 19.74], [-10.22, 4.32, 20.86], [-10.27, -1.34, 21.02], [-11.73, -5.68, 21.97], [-5.85, -0.02, 22.13], [-11.67, 2.92, 23.25], [-14.61, 0.0, 23.28], [-11.67, -2.92, 23.31], [-11.68, 0.02, 24.43], [-8.81, -3.0, 24.59], [-13.19, -7.34, 25.54], [-10.22, -4.32, 25.7], [-13.09, 1.39, 26.84], [-7.32, -4.32, 26.85], [-10.23, -1.42, 26.88], [-10.23, -4.38, 28.0], [-7.39, -1.3, 28.16], [-11.72, 2.98, 29.12], [-8.86, 0.03, 29.15], [-11.67, -5.84, 30.31], [-11.67, 0.04, 30.65], [-8.8, -2.93, 30.4], [-14.73, -0.1, 31.49], [-13.68, 1.34, 32.73], [-14.34, 0.11, 54.54], [-9.07, 1.44, 52.97], [-12.72, -1.74, 52.78], [-12.02, 0.85, 50.9], [-6.95, -0.27, 50.97], [-9.71, -0.87, 49.12], [-14.46, 0.22, 49.12], [-11.06, -5.92, 47.34], [-8.86, 1.69, 47.21], [-11.66, 0.97, 45.43], [-6.92, -0.11, 45.43], [-14.47, 0.26, 43.65], [-9.35, -0.81, 43.53], [-12.15, -1.52, 41.75], [-8.87, 1.73, 41.75], [-8.39, 4.27, 39.97], [-11.29, 1.03, 39.84], [-14.13, 0.36, 38.15], [-9.27, -0.68, 38.11], [-8.87, 1.81, 36.44], [-11.76, -1.37, 36.05], [-6.98, 0.17, 34.13], [-11.52, 1.13, 34.31], [-5.9, -2.9, 31.82], [-4.86, -2.06, 54.54], [-17.09, -0.73, 52.97], [-6.15, 4.76, 52.78], [-2.53, -1.32, 50.9], [-14.98, -2.44, 50.97], [-3.14, 5.64, 49.12], [-4.97, -1.95, 49.12], [-4.5, 0.59, 47.34], [-16.88, -0.48, 47.21], [-2.17, -1.2, 45.43], [-14.95, -2.28, 45.43], [-4.98, -1.91, 43.65], [-2.78, 5.7, 43.53], [-5.58, 4.98, 41.75], [-16.89, -0.44, 41.75], [-13.5, -6.57, 39.97], [-4.73, 7.54, 39.84], [-4.47, -1.9, 38.0], [-2.79, 5.69, 37.98], [-16.9, -0.24, 36.14], [-5.12, 5.09, 36.11], [-14.64, -1.89, 34.15], [-1.73, -0.78, 34.3], [-5.66, 2.75, 32.56], [-12.88, -4.23, 54.54], [-7.61, -2.9, 52.97], [-11.26, -6.08, 52.78], [-10.56, -3.49, 50.9], [-8.41, 4.07, 50.97], [-11.17, 3.47, 49.12], [-13.0, -4.12, 49.12], [-12.52, -1.58, 47.34], [-7.4, -2.65, 47.21], [-10.2, -3.37, 45.43], [-8.38, 4.23, 45.43], [-13.01, -4.08, 43.65], [-10.8, 3.53, 43.53], [-10.69, -5.86, 41.75], [-7.41, -2.61, 41.75], [-6.93, -0.07, 39.97], [-9.83, -3.3, 39.84], [-12.72, -3.89, 38.16], [-10.77, 3.62, 38.12], [-7.4, -2.51, 36.34], [-10.63, -5.54, 36.28], [-7.95, 4.26, 34.43], [-9.89, -3.21, 34.69], [-11.77, -3.08, 32.07], [-6.31, 2.28, 54.54], [-15.63, -5.07, 52.97], [-4.69, 0.42, 52.78], [-3.99, 3.02, 50.9], [-13.52, -6.78, 50.97], [-1.69, 1.3, 49.12], [-6.43, 2.39, 49.12], [-5.96, 4.93, 47.34], [-15.43, -4.82, 47.21], [-3.63, 3.14, 45.43], [-13.49, -6.62, 45.43], [-6.44, 2.43, 43.65], [-1.32, 1.36, 43.53], [-4.12, 0.64, 41.75], [-15.43, -4.78, 41.75], [-14.96, -2.24, 39.97], [-3.27, 3.2, 39.84], [-6.07, 2.54, 37.96], [-1.33, 1.47, 38.06], [-15.4, -4.63, 36.29], [-3.73, 0.71, 36.03], [-13.17, -6.22, 34.1], [-3.26, 3.2, 34.27], [-2.78, 5.72, 32.19]], "largest_force_eV_per_A": 0.024}, "notes_on_the_results": {"warnings": ["The slab of Sr₃P₄ carries a field. The values are less sure for that.", "Alone, the slab of Sr₃P₄ has states deep in its gap, as a face that isn't fully reconstructed does. Its bare levels, the dipole and the work may therefore be far from a real surface's, and so may the line-up where the crystals hardly bond.", "TlBiTe₂'s bare levels, and so the dipole, are those of its partly filled plane, and may be far from a real surface's. So may the line-up, where the crystals hardly bond.", "Over the whole zone, and with spin–orbit coupling, HSE06 leaves TlBiTe₂ next to no gap, so it has no band edges to line up.", "The joined cell has rearranged, moving an atom of P in Sr₃P₄ by 2.1 Å and an atom of Te in TlBiTe₂ by 4.5 Å, and another search could end elsewhere.", "Alone, the slab of Sr₃P₄ has rearranged, moving an atom of P by 2.8 Å. Its bare levels are that slab's, and the work is measured against it.", "The method joins the film to the table's slab again only where under 0.5 J/m² of work is left, so this joined cell is the search's own, and may not be the lowest. A lower one would have a higher work, and could have another line-up and dipole.", "The comparison with measurements had each search's own bare slabs and joined cell, so it doesn't test a work that is found this way."], "why_null": "Values of hse06_gap_eV, bare_ionisation_energy_eV, bare_electron_affinity_eV, valence_offset_eV, conduction_offset_eV and alignment that aren't known to be sound are left out."}, "run_times": ["structure search with the learned potential PET-MAD and D3 (243 atoms): 794 s on 16 vCPUs (AMD EPYC).", "r²SCAN+rVV10 potentials and edges of a bulk crystal in our DFT code, 2 runs (4 to 14 atoms): 7 to 8 s each on 16 vCPUs (AMD EPYC).", "HSE06 band edges of a bulk crystal in our DFT code, 2 runs (4 to 14 atoms): 13 to 17 s each on 16 vCPUs (AMD EPYC, Intel Xeon).", "r²SCAN+rVV10 relaxation of a slab in our DFT code, 3 runs (96 to 243 atoms): 564 to 1,992 s each on 16 vCPUs (Intel Xeon).", "r²SCAN+rVV10 single point of a slab in our DFT code (243 atoms): 455 s on 60 vCPUs (Intel Xeon).", "r²SCAN+rVV10 single point of a slab in our DFT code, 2 runs (96 to 147 atoms): 164 to 197 s each on 16 vCPUs (Intel Xeon).", "r²SCAN+rVV10 single point of the table's slab in our DFT code (147 atoms): 135 s on 16 vCPUs (Intel Xeon).", "HSE06 band edges of Sr₃P₄, at listed points and over the zone, in our DFT code (14 atoms): 28 s on 16 vCPUs (AMD EPYC).", "HSE06 band edges of TlBiTe₂, at listed points and over the zone, in our DFT code (4 atoms): 13 s on 16 vCPUs (AMD EPYC).", "HSE06 band edges of TlBiTe₂ over the zone, without and with spin–orbit coupling, each started from r²SCAN, in our DFT code (4 atoms): 220 s on 16 vCPUs (Intel Xeon)."]}